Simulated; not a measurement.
{"formula": "Ra3Ir2H12", "space_group": "P-3m1", "property": "effective masses", "method": {"name": "r²SCAN without spin–orbit coupling or phonons, as the bare bands' conductivity masses, averaged over each edge's carriers at 300 K", "program": "The DFT code and BoltzTraP2 26.3.1"}, "notes": ["A carrier's mass is the harmonic mean over directions.", "The distance to the next band is the least at one k-point, among the states within 0.1 eV of the edge.", "Spin–orbit coupling on its heavy atoms can change the masses markedly.", "Coordinates of k are in the reciprocal axes of the conventional cell.", "The remaining notes are on the crystal's structure and ground state.", "Nearly all the compounds of Ra from which the hull is built are copies of like elements' compounds, so a missing competing phase is likelier than usual.", "The gap in r²SCAN is typically 20 to 30% too narrow, by our tests.", "With spin–orbit coupling a gap in r²SCAN is usually too narrow, so it needn't be nearer the real one than the gap without."], "caution": "Some of these results are doubtful; see the notes after them.", "values": {"electron_mass_mₑ": 1.0, "electron_masses_by_direction_mₑ": {"in the ab plane": 1.1, "along c": 0.89}, "electron_density_of_states_mass_mₑ": 1.6, "effective_density_of_conduction_states_at_300_K_per_cm3": 4.9e+19, "conduction_bottom_at": "K", "distance_to_the_next_conduction_band_eV": 0.84, "hole_mass_mₑ": 17, "hole_masses_by_direction_mₑ": {"in the ab plane": 18, "along c": 14}, "hole_density_of_states_mass_mₑ": 24, "effective_density_of_valence_states_at_300_K_per_cm3": 3e+21, "valence_top_at": "near k = (0.08, 0.08, 0)", "distance_to_the_next_valence_band_eV": 0.0}, "structure": {"cell": {"a": 5.636, "c": 9.065}, "sites": [["Ra", "1a", 0, 0, 0], ["Ra", "2d", "1/3", "2/3", 0.3584], ["Ir", "2d", "1/3", "2/3", 0.7621], ["H", "6i", 0.1903, 0.8097, 0.6574], ["H", "6i", 0.4692, 0.5308, 0.8721]], "relaxed_in": "r²SCAN", "starting_structure": "a guess, made by putting other elements into another crystal's structure, with its cell estimated from like compounds, by learned potentials and a fit to DFT's volumes"}, "ground_state": {"method": "r²SCAN", "program": "dft", "energy_above_hull_meV_per_atom": 0, "magnetic_order": "none"}, "notes_on_the_results": {"notes": ["HSE06 puts the valence top at H, so the holes' masses may differ from these."], "on_the_method": {"known_error": "We have no test on bands as narrow as its holes', whose masses depend strongly on the functional, and whose real carriers often hop as small polarons."}}, "run_times": {"this_property": ["r²SCAN single point with band energies, 2 runs (17 atoms, 48 k-points): 11 s (bands at 1 k-point) and 17 s (bands at 38 k-points) on 4 vCPUs (Intel Xeon).", "r²SCAN single point with band energies, 4 runs (17 atoms, 48 k-points): from 11 s (bands at 254 k-points) to 29 s (bands at 320 k-points) on 16 vCPUs, summing to 78 s.", "BoltzTraP2, band interpolation and Boltzmann transport (17 atoms, 7 bands, 481 irreducible k-points): 11 s on 4 vCPUs (Intel Xeon).", "Together these used 23 vCPU-minutes."]}}